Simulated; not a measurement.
{"series": "Diffusion of Te along the Σ5 (210)[001] symmetric tilt boundary of metals", "what_changes": "the host", "about": "These values are gathered from the members' own records, and the series may have further members that aren't given here. A pair of members is compared in the methods that have both. The methods disagree on it if two put it in opposite orders, each by more than any stated margin, and it's otherwise too close to tell if one is within that margin. Signs are counted likewise. A percentage is null where the mean size is within the margin. Agreement between methods doesn't show that they're right.", "quantities": [{"quantity": "activation energy in the easiest direction, in eV", "methods_and_checks": ["r²SCAN forms and saddles in the DFT code, from a learned potential's search, with the other methods as single points on those structures, scaled to their own lattices. They're at 0 K, with one defect in a small periodic cell. Each activation energy counts from the lowest state in its own cell, so a boundary that binds the mover can have a higher one than the crystal and still carry more. H, B, C, N and O were made to travel only as interstitials. This sort missed its lab check, of activation energies in metals. Differences between guests in one metal were off by 0.41 eV, or 148% of their measured size. Differences between metals' self-diffusion were off by 0.50 eV, or 54% of their measured size. Most guests' measurements are of the triple product, which includes segregation, and were compared with the route's top over the guest in the perfect crystal. The median of three of our higher-energy boundaries stood for a polycrystal. Each was taken in its easiest direction, though a real polycrystal needs the harder ones too."], "members": [{"member": "Cu (fcc)", "note": "For Te in place of Cu, with one Cu vacancy, at the boundary: its highest hop along [001] moves 4 atoms at once, by 7.3 Å in all, in a cell only 8.8 Å wide, so its barrier may depend on that width.", "r²SCAN": 1.22, "PBEsol": 1.22, "RPBE": 1.02}, {"member": "Rh (fcc)", "r²SCAN": 2.04, "PBEsol": 2.19, "RPBE": 1.87}, {"member": "Ag (fcc)", "note": "For Te in place of Ag, with one Ag vacancy, at the boundary: at its highest point in either direction the two sides have sheared by 0.4 Å, which one defect couldn't do to a wide boundary, so that barrier may depend on the cell's width. For Te in place of Ag, with one Ag vacancy, at the boundary: its highest hop along [001] moves 3 atoms at once, by 6.6 Å in all, in a cell only 8.2 Å wide, so its barrier may depend on that width. For Te as an interstitial, or on a site beside an interstitial Ag atom, at the boundary: in this narrow cell it can travel through its periodic image, by a closed row of displaced atoms or by leaving a part of itself behind, which is no lone defect's route. Such forms, and the hops whose proposed paths do so, were set aside. ", "r²SCAN": 0.66, "PBEsol": 0.77, "RPBE": 0.5}, {"member": "Ir (fcc)", "r²SCAN": 2.3, "PBEsol": 2.56, "RPBE": 2.2}], "agreement": {"margin": 0.05, "all methods": {"on_each_member's_sign": {"agree": 4, "disagree": 0}, "on_each_pair's_order": {"agree": 6, "disagree": 0}}, "PBEsol against r²SCAN": {"on_each_member's_sign": {"agree": 4, "disagree": 0}, "on_each_pair's_order": {"agree": 6, "disagree": 0}, "mean_difference": 0.13, "mean_absolute_difference_as_percent_of_the_mean_size": 8.4, "mean_absolute_difference_in_changes_between_members_as_percent_of_their_mean_size": 14.3}, "RPBE against r²SCAN": {"on_each_member's_sign": {"agree": 4, "disagree": 0}, "on_each_pair's_order": {"agree": 6, "disagree": 0}, "mean_difference": -0.157, "mean_absolute_difference_as_percent_of_the_mean_size": 10.1, "mean_absolute_difference_in_changes_between_members_as_percent_of_their_mean_size": 5.4}}}, {"quantity": "segregation energy of the lowest state, in eV (negative where it's bound)", "methods_and_checks": ["r²SCAN forms and saddles in the DFT code, from a learned potential's search, with the other methods as single points on those structures, scaled to their own lattices. They're at 0 K, with one defect in a small periodic cell. Each activation energy counts from the lowest state in its own cell, so a boundary that binds the mover can have a higher one than the crystal and still carry more. H, B, C, N and O were made to travel only as interstitials. This sort missed its lab check, of activation energies in metals. Differences between guests in one metal were off by 0.41 eV, or 148% of their measured size. Differences between metals' self-diffusion were off by 0.50 eV, or 54% of their measured size. Most guests' measurements are of the triple product, which includes segregation, and were compared with the route's top over the guest in the perfect crystal. The median of three of our higher-energy boundaries stood for a polycrystal. Each was taken in its easiest direction, though a real polycrystal needs the harder ones too."], "members": [{"member": "Cu (fcc)", "note": "For Te in place of Cu, with one Cu vacancy, at the boundary: its highest hop along [001] moves 4 atoms at once, by 7.3 Å in all, in a cell only 8.8 Å wide, so its barrier may depend on that width.", "r²SCAN": -1.32, "PBEsol": -1.29, "RPBE": -1.1}, {"member": "Rh (fcc)", "r²SCAN": -1.11, "PBEsol": -1.13, "RPBE": -1.03}, {"member": "Ag (fcc)", "note": "For Te in place of Ag, with one Ag vacancy, at the boundary: at its highest point in either direction the two sides have sheared by 0.4 Å, which one defect couldn't do to a wide boundary, so that barrier may depend on the cell's width. For Te in place of Ag, with one Ag vacancy, at the boundary: its highest hop along [001] moves 3 atoms at once, by 6.6 Å in all, in a cell only 8.2 Å wide, so its barrier may depend on that width. For Te as an interstitial, or on a site beside an interstitial Ag atom, at the boundary: in this narrow cell it can travel through its periodic image, by a closed row of displaced atoms or by leaving a part of itself behind, which is no lone defect's route. Such forms, and the hops whose proposed paths do so, were set aside. ", "r²SCAN": -0.62, "PBEsol": -0.64, "RPBE": -0.47}, {"member": "Ir (fcc)", "r²SCAN": -1.59, "PBEsol": -1.6, "RPBE": -1.55}], "agreement": {"margin": 0.05, "all methods": {"on_each_member's_sign": {"agree": 4, "disagree": 0}, "on_each_pair's_order": {"agree": 6, "disagree": 0}}, "PBEsol against r²SCAN": {"on_each_member's_sign": {"agree": 4, "disagree": 0}, "on_each_pair's_order": {"agree": 6, "disagree": 0}, "mean_difference": -0.005, "mean_absolute_difference_as_percent_of_the_mean_size": 1.7, "mean_absolute_difference_in_changes_between_members_as_percent_of_their_mean_size": 5.1}, "RPBE against r²SCAN": {"on_each_member's_sign": {"agree": 4, "disagree": 0}, "on_each_pair's_order": {"agree": 6, "disagree": 0}, "mean_difference": 0.123, "mean_absolute_difference_as_percent_of_the_mean_size": 10.6, "mean_absolute_difference_in_changes_between_members_as_percent_of_their_mean_size": 19.6}}}, {"quantity": "activation energy in the easiest direction less the perfect crystal's, in eV", "methods_and_checks": ["r²SCAN forms and saddles in the DFT code, from a learned potential's search, with the other methods as single points on those structures, scaled to their own lattices. They're at 0 K, with one defect in a small periodic cell. Each activation energy counts from the lowest state in its own cell, so a boundary that binds the mover can have a higher one than the crystal and still carry more. H, B, C, N and O were made to travel only as interstitials. This sort missed its lab check, of activation energies in metals. Differences between guests in one metal were off by 0.41 eV, or 148% of their measured size. Differences between metals' self-diffusion were off by 0.50 eV, or 54% of their measured size. Most guests' measurements are of the triple product, which includes segregation, and were compared with the route's top over the guest in the perfect crystal. The median of three of our higher-energy boundaries stood for a polycrystal. Each was taken in its easiest direction, though a real polycrystal needs the harder ones too."], "members": [{"member": "Cu (fcc)", "note": "For Te in place of Cu, with one Cu vacancy, at the boundary: its highest hop along [001] moves 4 atoms at once, by 7.3 Å in all, in a cell only 8.8 Å wide, so its barrier may depend on that width.", "r²SCAN": -0.32, "PBEsol": -0.43, "RPBE": -0.31}, {"member": "Rh (fcc)", "r²SCAN": -1.1, "PBEsol": -1.31, "RPBE": -1.04}, {"member": "Ag (fcc)", "note": "For Te in place of Ag, with one Ag vacancy, at the boundary: at its highest point in either direction the two sides have sheared by 0.4 Å, which one defect couldn't do to a wide boundary, so that barrier may depend on the cell's width. For Te in place of Ag, with one Ag vacancy, at the boundary: its highest hop along [001] moves 3 atoms at once, by 6.6 Å in all, in a cell only 8.2 Å wide, so its barrier may depend on that width. For Te as an interstitial, or on a site beside an interstitial Ag atom, at the boundary: in this narrow cell it can travel through its periodic image, by a closed row of displaced atoms or by leaving a part of itself behind, which is no lone defect's route. Such forms, and the hops whose proposed paths do so, were set aside. ", "r²SCAN": -0.53, "PBEsol": -0.69, "RPBE": -0.48}, {"member": "Ir (fcc)", "r²SCAN": -1.26, "PBEsol": -1.36, "RPBE": -1.14}], "agreement": {"margin": 0.05, "all methods": {"on_each_member's_sign": {"agree": 4, "disagree": 0}, "on_each_pair's_order": {"agree": 5, "disagree": 0, "too_close_to_tell": 1}}, "PBEsol against r²SCAN": {"on_each_member's_sign": {"agree": 4, "disagree": 0}, "on_each_pair's_order": {"agree": 5, "disagree": 0, "too_close_to_tell": 1}, "mean_difference": -0.145, "mean_absolute_difference_as_percent_of_the_mean_size": 18.1, "mean_absolute_difference_in_changes_between_members_as_percent_of_their_mean_size": 11.2}, "RPBE against r²SCAN": {"on_each_member's_sign": {"agree": 4, "disagree": 0}, "on_each_pair's_order": {"agree": 6, "disagree": 0}, "mean_difference": 0.06, "mean_absolute_difference_as_percent_of_the_mean_size": 7.5, "mean_absolute_difference_in_changes_between_members_as_percent_of_their_mean_size": 10.0}}}, {"quantity": "activation energy of that mover's dilute flux in the easiest direction less the perfect crystal's, in eV (with the segregation energy counted)", "methods_and_checks": ["r²SCAN forms and saddles in the DFT code, from a learned potential's search, with the other methods as single points on those structures, scaled to their own lattices. They're at 0 K, with one defect in a small periodic cell. Each activation energy counts from the lowest state in its own cell, so a boundary that binds the mover can have a higher one than the crystal and still carry more. H, B, C, N and O were made to travel only as interstitials. This sort missed its lab check, of activation energies in metals. Differences between guests in one metal were off by 0.41 eV, or 148% of their measured size. Differences between metals' self-diffusion were off by 0.50 eV, or 54% of their measured size. Most guests' measurements are of the triple product, which includes segregation, and were compared with the route's top over the guest in the perfect crystal. The median of three of our higher-energy boundaries stood for a polycrystal. Each was taken in its easiest direction, though a real polycrystal needs the harder ones too."], "members": [{"member": "Cu (fcc)", "note": "For Te in place of Cu, with one Cu vacancy, at the boundary: its highest hop along [001] moves 4 atoms at once, by 7.3 Å in all, in a cell only 8.8 Å wide, so its barrier may depend on that width.", "r²SCAN": -1.64, "PBEsol": -1.72, "RPBE": -1.42}, {"member": "Rh (fcc)", "r²SCAN": -2.22, "PBEsol": -2.44, "RPBE": -2.07}, {"member": "Ag (fcc)", "note": "For Te in place of Ag, with one Ag vacancy, at the boundary: at its highest point in either direction the two sides have sheared by 0.4 Å, which one defect couldn't do to a wide boundary, so that barrier may depend on the cell's width. For Te in place of Ag, with one Ag vacancy, at the boundary: its highest hop along [001] moves 3 atoms at once, by 6.6 Å in all, in a cell only 8.2 Å wide, so its barrier may depend on that width. For Te as an interstitial, or on a site beside an interstitial Ag atom, at the boundary: in this narrow cell it can travel through its periodic image, by a closed row of displaced atoms or by leaving a part of itself behind, which is no lone defect's route. Such forms, and the hops whose proposed paths do so, were set aside. ", "r²SCAN": -1.15, "PBEsol": -1.33, "RPBE": -0.95}, {"member": "Ir (fcc)", "r²SCAN": -2.85, "PBEsol": -2.96, "RPBE": -2.7}], "agreement": {"margin": 0.05, "all methods": {"on_each_member's_sign": {"agree": 4, "disagree": 0}, "on_each_pair's_order": {"agree": 6, "disagree": 0}}, "PBEsol against r²SCAN": {"on_each_member's_sign": {"agree": 4, "disagree": 0}, "on_each_pair's_order": {"agree": 6, "disagree": 0}, "mean_difference": -0.147, "mean_absolute_difference_as_percent_of_the_mean_size": 7.5, "mean_absolute_difference_in_changes_between_members_as_percent_of_their_mean_size": 8.6}, "RPBE against r²SCAN": {"on_each_member's_sign": {"agree": 4, "disagree": 0}, "on_each_pair's_order": {"agree": 6, "disagree": 0}, "mean_difference": 0.18, "mean_absolute_difference_as_percent_of_the_mean_size": 9.2, "mean_absolute_difference_in_changes_between_members_as_percent_of_their_mean_size": 4.6}}}]}